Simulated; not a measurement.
{"series": "Adsorption of NHx on hydroxylated α-Al₂O₃(1-102), with 4.1 terminal OH and 4.1 bridging OH per nm²", "what_changes": "the number of H", "about": "These values are gathered from the members' own records, and the series may have further members that aren't given here. A pair of members is compared in the methods that have both. The methods disagree on it if two put it in opposite orders, each by more than any stated margin, and it's otherwise too close to tell if one is within that margin. Signs are counted likewise. A percentage is null where the mean size is within the margin. Agreement between methods doesn't show that they're right.", "quantities": [{"quantity": "adsorption energy, in eV", "methods_and_checks": ["Plane-wave PAW DFT, with one adsorbate in a periodic slab's cell. A learned potential proposed the poses, r²SCAN+rVV10 relaxed the best, and the other functionals took its lowest structure, which they relaxed again on metals and left as it was elsewhere, so another form may be lower in them. Each value is for the lowest structure found in which the adsorbate stays whole, counted from the clean slab and the free adsorbate, and is negative for binding. A member that reacted in every start, or in effect in its lowest structure, is missing. Reactions weren't searched for and no barrier was calculated, so a member with no remark on a lower product may be only metastable too. Members can also differ in their cell, as each one's coverage shows, and unlike surfaces in their slab's thickness and in how fully they're ended."], "members": [{"member": "N", "note": "0.8 per nm²; N bonded to the surface's O at 1.43 Å, hydrogen-bonded, with 1 Al–O bond of the slab opened; counted from a metastable form of the clean slab; the search also met a lower product of a reaction, at -2.39 eV in r²SCAN+rVV10; its class is unchecked against measurements", "r²SCAN+rVV10": -1.14, "rev-vdW-DF2": -1.44, "RPBE-D3": -1.33, "HSE06-D3": -1.17, "ωB97M-V": -1.04}, {"member": "NH2", "note": "0.8 per nm²; N bonded to the surface's Al at 1.95 Å, hydrogen-bonded; counted from a metastable form of the clean slab; its class is unchecked against measurements", "r²SCAN+rVV10": -1.78, "rev-vdW-DF2": -1.69, "RPBE-D3": -1.57, "HSE06-D3": -1.65, "ωB97M-V": -1.68}, {"member": "NH3", "note": "0.8 per nm²; N bonded to the surface's Al at 1.97 Å, hydrogen-bonded; counted from a metastable form of the clean slab; its class is unchecked against measurements", "r²SCAN+rVV10": -1.99, "rev-vdW-DF2": -1.79, "RPBE-D3": -1.74, "HSE06-D3": -1.98, "ωB97M-V": -1.98}], "agreement": {"margin": 0.05, "all methods": {"on_each_member's_sign": {"agree": 3, "disagree": 0}, "on_each_pair's_order": {"agree": 3, "disagree": 0}}, "rev-vdW-DF2 against r²SCAN+rVV10": {"on_each_member's_sign": {"agree": 3, "disagree": 0}, "on_each_pair's_order": {"agree": 3, "disagree": 0}, "mean_difference": -0.00333, "mean_absolute_difference_as_percent_of_the_mean_size": 12.0, "mean_absolute_difference_in_changes_between_members_as_percent_of_their_mean_size": 58.8}, "RPBE-D3 against r²SCAN+rVV10": {"on_each_member's_sign": {"agree": 3, "disagree": 0}, "on_each_pair's_order": {"agree": 3, "disagree": 0}, "mean_difference": 0.09, "mean_absolute_difference_as_percent_of_the_mean_size": 13.2, "mean_absolute_difference_in_changes_between_members_as_percent_of_their_mean_size": 51.8}, "HSE06-D3 against r²SCAN+rVV10": {"on_each_member's_sign": {"agree": 3, "disagree": 0}, "on_each_pair's_order": {"agree": 3, "disagree": 0}, "mean_difference": 0.0367, "mean_absolute_difference_as_percent_of_the_mean_size": 3.5, "mean_absolute_difference_in_changes_between_members_as_percent_of_their_mean_size": 18.8}, "ωB97M-V against r²SCAN+rVV10": {"on_each_member's_sign": {"agree": 3, "disagree": 0}, "on_each_pair's_order": {"agree": 3, "disagree": 0}, "mean_difference": 0.07, "mean_absolute_difference_as_percent_of_the_mean_size": 4.3, "mean_absolute_difference_in_changes_between_members_as_percent_of_their_mean_size": 10.6}}}]}